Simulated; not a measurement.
{"material": "Fm-3m InTe(111) on P-3m1 SnSe₂(0001)", "family": "metals on semiconductors and insulators", "design": {"substrate": "SnSe2", "film": "InTe", "fit": 1}, "method": "One abrupt interface between two stoichiometric slabs in vacuum, at 0 K, with the film strained to the substrate. Indices are on the axes of each space group's standard setting. Each crystal was relaxed beforehand in r²SCAN+rVV10 in VASP. The learned potential PET-MAD ranked its faces and endings, and with D3 chose the arrangement, and but for magnetic metals and some other magnets set the film's thinning and inner displacements and each slab's far face, which DFT holds as they are. r²SCAN+rVV10 in our DFT code (PAW, 480 eV, dipole correction) relaxed up to 6 Å on each side of the interface, and the same atoms of each slab alone, for up to three pairs of endings. The values are those of the pair with the highest work of separation less the cost of its two cuts, which is the potential's less what the bare slabs gain in DFT. Band edges are those of the unstrained bulk crystals in HSE06, plus any spin–orbit shift from r²SCAN in VASP, lined up by the atoms' potentials in each slab's middle, and followed to the interface along any field there.", "check_against_measurements": {"summary": "The barriers were compared with published measurements on 249 pairs, whatever face was measured and with a pair's two barriers related by its measured gap, and were 0.45 eV off for electrons and 0.53 for holes (root mean square), with the largest misses on wide gaps. Their differences between two substrates under one metal beat predicting none, though for electrons only narrowly without the gaps of over 5 eV, but those between two metals on one substrate didn't: they were 0.44 eV off against 0.38, though 70% of those measured at 0.2 eV or more had the right sign. The works were compared with those of 62 pairs, mostly from liquid drops on ceramics or glass and then raised by 28% (the median by which the solid metals' calculated surface energies exceed their liquids' measured surface tensions), and were 0.76 J/m² too high on average, most of all on nitrides, SiC and diamond, and their differences were worse than predicting none (1.04 against 0.54 J/m²). The dipole is unchecked. Where two metals' barriers were calculated to differ by 0.65 eV or more, the measured difference was typically a third of that, so a ranking of metals is the calculation's, and may not hold in real contacts. The 25 electron barriers that were calculated at 0.6 eV or less, with 1.5 eV or more for holes, were 0.5 eV too low on average. About a fifth of the library was added after this comparison: most of its magnets, ordered alloys and semimetals, every crystal of over 24 atoms, and those with Pr, Nd or a noble gas. Eleven electron barriers with those metals, seven of them Cr's, were then 0.77 eV off, or 0.43 without Cr on BN, which was 2.2 eV too low. Three more were stopped unfinished.", "properties": {"electron barrier": {"bar": "missed, with an error in a change of substrate of 0.63 eV, against a bar of 0.40 and 1.31 for predicting no change", "least_change_taken_as_resolved": "0.65 eV"}, "hole barrier": {"bar": "missed, with an error in a change of substrate of 0.80 eV, against a bar of 0.40 and 1.71 for predicting no change", "least_change_taken_as_resolved": "0.8 eV"}}, "failed": {"a barrier's change between two metals on one substrate": "an error of 0.44 eV, against a bar of 0.40 and 0.38 for predicting no change", "work of separation": "an error in a change of 1.04 J/m², against a bar of 0.45 and 0.54 for predicting no change"}}, "known_limit": "Against measurements of liquid metals on crystals with a gap, this method's works of separation did worse than predicting no change. They are those of ideal, clean faces, and can be many times the measured ones, above all on diamond, SiC and nitrides.", "warnings": ["Nothing tests how far the two crystals would react in time, or whether this interface could be grown. Other faces, endings or oxygen contents can give very different values."], "caution": "Some of these results are doubtful; see the notes after them.", "substrate": {"formula": "SnSe2", "space_group": "P-3m1", "lattice_lengths_A": [3.835, 3.835, 6.22], "face": "(0001)", "cells_in_the_ending": 1, "outer_planes_before_relaxing": "Se, Sn at 1.6 Å", "on_the_relaxed_bare_face": "each element's outermost atom lies at a depth of 0.0 Å for Se and 1.6 Å for Sn", "hse06_gap_eV": 1.27, "r2scan_rvv10_gap_without_spin_orbit_coupling_eV": 0.89, "spin_orbit_coupling_included": true, "bare_ionisation_energy_eV": 6.45, "bare_electron_affinity_eV": 5.18}, "film": {"formula": "InTe", "space_group": "Fm-3m", "lattice_lengths_A": [6.197, 6.197, 6.197], "face": "(111)", "cells_in_the_ending": 1, "outer_planes_before_relaxing": "In, Te at 1.8 Å", "on_the_relaxed_bare_face": "each element's outermost atom lies at a depth of 0.0 Å for In and 1.9 Å for Te", "note": "The lattice lengths are the unstrained crystal's, and the bare levels the strained film's.", "bare_work_function_eV": 4.13}, "fit": "3 cells of InTe(111) on 4 of SnSe₂(0001), with [11-2] along [11-20], in 50.9 Å² and 72 atoms; the film is strained by +1.0% and +1.0% in the plane and −1.1% along its normal", "values": {"electron_barrier_eV": 0.14, "hole_barrier_eV": 1.13, "work_of_separation_J_per_m2": 0.61, "shortest_distance_across_A": 2.59, "interface_dipole_eV": -1.2}, "standard_errors": {"electron_barrier_eV": 0.2, "hole_barrier_eV": 0.2, "interface_dipole_eV": 0.2}, "definitions": {"electron_barrier_eV": "The substrate's conduction edge less the Fermi level.", "hole_barrier_eV": "The Fermi level less the substrate's valence edge.", "work_of_separation_J_per_m2": "The energy to part the interface into two relaxed slabs, with the film still strained.", "shortest_distance_across_A": "The shortest distance between an atom of the substrate and one of the film.", "interface_dipole_eV": "How far joining raises the film's levels against the substrate's, from where a common vacuum level puts them.", "standard_errors": "Rough allowances for tied endings, a field in a slab, charge in r²SCAN's bands or a semimetal's gap on the k-mesh. They aren't statistical, and leave out the method's own error."}, "search": ["the learned potential PET-MAD, with D3's dispersion, relaxed 32 placings of 2 pairs of endings, and has a work of separation of 0.58 J/m² for this one", "SnSe₂ ends, before relaxing and in one cell of its face, in Se, Sn at 1.6 Å", "InTe ends, before relaxing and in one cell of its face, in In, Te at 1.8 Å"], "other_endings": ["in the same DFT with InTe ending in Te, In at 1.8 Å, which ranks 0.40 J/m² behind: electron barrier 0.21 eV, hole barrier 1.06 eV, dipole −0.35 eV and work of separation 0.22 J/m², with a bare work function of 5.04 eV for InTe and Te–Se nearest across (its joined cell's furthest atom, of Te, moved 0.32 Å; less sure, for charge in r²SCAN's own bands)"], "bonding": "shortest distance across 2.59 Å (In–Se, the film's atom first); contacts within 1.17 times their covalent radii and 0.7 Å of both atoms' shortest: In–Se 13.7 per nm² at 2.59–2.89 Å", "structure": {"cell_A": [[7.669, 0.0, 0.0], [-3.834, 6.642, 0.0], [0.0, 0.0, 50.4]], "symbols": "Se Sn Se Se Sn Se Se Sn Se Se Sn Se Se Sn Se Se Sn Se Se Sn Se Se Sn Se Se Sn Se Se Sn Se Se Sn Se Se Sn Se Se Sn Se Se Sn Se Se Sn Se Se Sn Se Te In Te In Te In Te In Te In Te In Te In Te In Te In Te In Te In Te In", "substrate_atoms": 48, "positions_from_the_learned_potential_A": [[1.92, 1.11, 7.19], [0.01, 0.0, 8.76], [0.0, 2.22, 10.33], [1.92, 1.11, 13.36], [0.0, 0.0, 14.94], [0.0, 2.21, 16.51], [1.92, 1.11, 19.58], [0.0, 0.0, 21.16], [0.0, 2.21, 22.73], [1.96, 1.12, 25.64], [3.84, 6.63, 27.07], [-0.04, 2.2, 29.0], [0.01, 4.43, 7.19], [-1.91, 3.32, 8.76], [-1.91, 5.54, 10.33], [0.0, 4.43, 13.36], [-1.92, 3.32, 14.94], [-1.92, 5.53, 16.51], [0.0, 4.43, 19.58], [-1.92, 3.32, 21.16], [-1.92, 5.53, 22.73], [-0.0, 4.42, 25.61], [-1.88, 3.33, 27.2], [-1.89, 5.56, 29.0], [5.76, 1.11, 7.19], [3.84, 0.0, 8.76], [3.84, 2.22, 10.33], [5.75, 1.11, 13.36], [3.83, -0.0, 14.94], [3.83, 2.21, 16.51], [5.75, 1.11, 19.58], [3.83, -0.0, 21.16], [3.83, 2.21, 22.73], [5.7, 1.12, 25.64], [0.01, 6.59, 27.2], [3.83, 2.2, 28.87], [3.84, 4.43, 7.19], [1.93, 3.32, 8.76], [1.92, 5.54, 10.33], [3.83, 4.43, 13.36], [1.92, 3.32, 14.94], [1.92, 5.53, 16.51], [3.83, 4.43, 19.58], [1.92, 3.32, 21.16], [1.92, 5.53, 22.73], [3.83, 4.36, 25.64], [1.88, 3.33, 27.2], [1.94, 5.49, 29.0], [1.29, 2.19, 43.21], [3.84, 2.19, 41.85], [2.58, 0.0, 39.77], [1.3, 2.21, 38.12], [3.86, 2.21, 36.35], [2.59, 0.03, 34.61], [1.27, 2.26, 32.66], [3.86, 2.22, 31.47], [5.12, 4.41, 43.21], [0.01, 4.41, 41.85], [-1.26, 2.21, 39.77], [-2.53, 4.42, 38.12], [0.02, 4.42, 36.35], [6.38, 2.2, 34.6], [-2.48, 4.43, 32.66], [0.01, 4.41, 30.77], [1.29, 6.62, 43.21], [3.84, 6.62, 41.85], [2.58, 4.43, 39.77], [1.3, 6.64, 38.12], [-3.81, 6.64, 36.35], [2.6, 4.41, 34.6], [1.27, 6.59, 32.66], [-3.82, 6.63, 30.88]], "relaxed_positions_A": [[1.92, 1.11, 7.19], [0.01, 0.0, 8.76], [0.0, 2.22, 10.33], [1.92, 1.11, 13.36], [0.0, 0.0, 14.94], [0.0, 2.21, 16.51], [1.92, 1.11, 19.58], [0.0, 0.0, 21.16], [0.0, 2.21, 22.73], [1.94, 1.1, 25.71], [3.83, 6.63, 27.17], [-0.05, 2.19, 29.08], [0.01, 4.43, 7.19], [-1.91, 3.32, 8.76], [-1.91, 5.54, 10.33], [0.0, 4.43, 13.36], [-1.92, 3.32, 14.94], [-1.92, 5.53, 16.51], [0.0, 4.43, 19.58], [-1.92, 3.32, 21.16], [-1.92, 5.53, 22.73], [-0.0, 4.41, 25.65], [-1.89, 3.33, 27.26], [-1.9, 5.56, 29.06], [5.76, 1.11, 7.19], [3.84, 0.0, 8.76], [3.84, 2.22, 10.33], [5.75, 1.11, 13.36], [3.83, 0.0, 14.94], [3.83, 2.21, 16.51], [5.75, 1.11, 19.58], [3.83, 0.0, 21.16], [3.83, 2.21, 22.73], [5.73, 1.11, 25.71], [0.0, 6.59, 27.26], [3.83, 2.19, 28.93], [3.84, 4.43, 7.19], [1.93, 3.32, 8.76], [1.92, 5.54, 10.33], [3.83, 4.43, 13.36], [1.92, 3.32, 14.94], [1.92, 5.53, 16.51], [3.83, 4.43, 19.58], [1.92, 3.32, 21.16], [1.92, 5.53, 22.73], [3.83, 4.39, 25.71], [1.88, 3.32, 27.26], [1.95, 5.49, 29.08], [1.3, 2.22, 43.25], [3.85, 2.22, 41.9], [2.59, 0.02, 39.81], [1.31, 2.24, 38.16], [3.86, 2.24, 36.39], [2.59, 0.04, 34.62], [1.26, 2.23, 32.72], [3.85, 2.21, 31.52], [5.13, 4.43, 43.25], [0.02, 4.43, 41.9], [-1.25, 2.24, 39.81], [-2.53, 4.45, 38.16], [0.03, 4.45, 36.39], [6.39, 2.22, 34.62], [-2.5, 4.45, 32.72], [0.01, 4.42, 30.85], [1.3, 6.65, 43.25], [3.85, 6.65, 41.9], [2.59, 4.45, 39.81], [1.31, 6.66, 38.16], [-3.8, 6.66, 36.39], [2.6, 4.42, 34.62], [1.3, 6.6, 32.72], [-3.83, 6.64, 30.93]], "largest_force_eV_per_A": 0.028}, "notes_on_the_results": {"warnings": ["The Fermi level has reached r²SCAN's own conduction band, whose carriers hold it back, so the barriers are less sure. The edges are read just behind the relaxed atoms."]}, "run_times": ["structure search with the learned potential PET-MAD and D3 (72 atoms): 92 s on 16 vCPUs (AMD EPYC).", "r²SCAN+rVV10 potentials and edges of a bulk crystal in our DFT code (3 atoms): 5 s on 16 vCPUs (Intel Xeon).", "HSE06 band edges of a bulk crystal in our DFT code (3 atoms): 6 s on 16 vCPUs (AMD EPYC).", "r²SCAN+rVV10 relaxation of a slab in our DFT code, 5 runs (24 to 72 atoms): 65 to 704 s each on 16 vCPUs (Intel Xeon).", "r²SCAN+rVV10 single point of a slab in our DFT code, 5 runs (24 to 72 atoms): 66 to 290 s each on 16 vCPUs (AMD EPYC, Intel Xeon)."]}